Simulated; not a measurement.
{"material": "Fm-3m NbC(100) on P-1 HfZrO₄(001) [baddeleyite (001)]", "family": "metals on semiconductors and insulators", "design": {"substrate": "HfZrO4", "film": "NbC", "fit": 1}, "method": "One abrupt interface between two stoichiometric slabs in vacuum, at 0 K, with the film strained to the substrate. Indices are on the axes of each space group's standard setting. Each crystal was relaxed beforehand in r²SCAN+rVV10 in VASP. The learned potential PET-MAD ranked its faces and endings, and with D3 chose the arrangement, and but for magnetic metals and some other magnets set the film's thinning and inner displacements and each slab's far face, which DFT holds as they are. r²SCAN+rVV10 in our DFT code (PAW, 480 eV, dipole correction) relaxed up to 6 Å on each side of the interface, and the same atoms of each slab alone, for up to three pairs of endings. The values are those of the pair with the highest work of separation less the cost of its two cuts, which is the potential's less what the bare slabs gain in DFT. Band edges are those of the unstrained bulk crystals in HSE06, plus any spin–orbit shift from r²SCAN in VASP, lined up by the atoms' potentials in each slab's middle, and followed to the interface along any field there.", "check_against_measurements": {"summary": "The barriers were compared with published measurements on 249 pairs, whatever face was measured and with a pair's two barriers related by its measured gap, and were 0.45 eV off for electrons and 0.53 for holes (root mean square), with the largest misses on wide gaps. Their differences between two substrates under one metal beat predicting none, though for electrons only narrowly without the gaps of over 5 eV, but those between two metals on one substrate didn't: they were 0.44 eV off against 0.38, though 70% of those measured at 0.2 eV or more had the right sign. The works were compared with those of 62 pairs, mostly from liquid drops on ceramics or glass and then raised by 28% (the median by which the solid metals' calculated surface energies exceed their liquids' measured surface tensions), and were 0.76 J/m² too high on average, most of all on nitrides, SiC and diamond, and their differences were worse than predicting none (1.04 against 0.54 J/m²). The dipole is unchecked. Where two metals' barriers were calculated to differ by 0.65 eV or more, the measured difference was typically a third of that, so a ranking of metals is the calculation's, and may not hold in real contacts. The 25 electron barriers that were calculated at 0.6 eV or less, with 1.5 eV or more for holes, were 0.5 eV too low on average. About a fifth of the library was added after this comparison: most of its magnets, ordered alloys and semimetals, every crystal of over 24 atoms, and those with Pr, Nd or a noble gas. Eleven electron barriers with those metals, seven of them Cr's, were then 0.77 eV off, or 0.43 without Cr on BN, which was 2.2 eV too low. Three more were stopped unfinished.", "properties": {"electron barrier": {"bar": "missed, with an error in a change of substrate of 0.63 eV, against a bar of 0.40 and 1.31 for predicting no change", "least_change_taken_as_resolved": "0.65 eV"}, "hole barrier": {"bar": "missed, with an error in a change of substrate of 0.80 eV, against a bar of 0.40 and 1.71 for predicting no change", "least_change_taken_as_resolved": "0.8 eV"}}, "failed": {"a barrier's change between two metals on one substrate": "an error of 0.44 eV, against a bar of 0.40 and 0.38 for predicting no change", "work of separation": "an error in a change of 1.04 J/m², against a bar of 0.45 and 0.54 for predicting no change"}}, "warnings": ["HfZrO₄ is a small ordered cell, which stands for a crystal whose mixed atoms are usually disordered. Its gap and band edges may differ from a random one's by a few tenths of an eV.", "Nothing tests how far the two crystals would react in time, or whether this interface could be grown. Other faces, endings or oxygen contents can give very different values."], "caution": "Some of these results are doubtful; see the notes after them.", "substrate": {"formula": "HfZrO4", "space_group": "P-1", "lattice_lengths_A": [5.118, 5.194, 5.295], "face": "(001)", "cells_in_the_ending": 1, "outer_planes_before_relaxing": "O, ZrO at 0.8 Å, HfO at 1.6 Å, O₂ at 2.5 Å (the cut goes through a plane of O₂, and leaves it partly filled, with O)", "on_the_relaxed_bare_face": "each element's outermost atom lies at a depth of 0.0 Å for O, 0.9 Å for Zr and 1.2 Å for Hf", "hse06_gap_eV": 5.37, "r2scan_rvv10_gap_without_spin_orbit_coupling_eV": 4.29, "spin_orbit_coupling_included": true, "bare_ionisation_energy_eV": 8.3, "bare_electron_affinity_eV": 2.93}, "film": {"formula": "NbC", "space_group": "Fm-3m", "lattice_lengths_A": [4.475, 4.475, 4.475], "face": "(100)", "cells_in_the_ending": 1, "outer_planes_before_relaxing": "NbC, NbC at 2.2 Å", "on_the_relaxed_bare_face": "each element's outermost atom lies at a depth of 0.0 Å for C and 0.2 Å for Nb", "note": "The lattice lengths are the unstrained crystal's, and the bare levels the strained film's.", "bare_work_function_eV": 3.77}, "fit": "5 cells of NbC(100) on 2 of HfZrO₄(001), with [031] along [1-10], in 53.2 Å² and 156 atoms; the film is strained by +3.8% and +2.3% in the plane and −0.9% along its normal", "values": {"electron_barrier_eV": 1.26, "hole_barrier_eV": 4.11, "work_of_separation_J_per_m2": 1.59, "shortest_distance_across_A": 2.08, "interface_dipole_eV": -0.42}, "standard_errors": {"work_of_separation_J_per_m2": 0.01, "electron_barrier_eV": 0.19, "hole_barrier_eV": 0.19, "interface_dipole_eV": 0.22, "shortest_distance_across_A": 0.01}, "definitions": {"electron_barrier_eV": "The substrate's conduction edge less the Fermi level.", "hole_barrier_eV": "The Fermi level less the substrate's valence edge.", "work_of_separation_J_per_m2": "The energy to part the interface into two relaxed slabs, with the film still strained.", "shortest_distance_across_A": "The shortest distance between an atom of the substrate and one of the film.", "interface_dipole_eV": "How far joining raises the film's levels against the substrate's, from where a common vacuum level puts them.", "standard_errors": "Rough allowances for tied endings, a field in a slab, charge in r²SCAN's bands or a semimetal's gap on the k-mesh. They aren't statistical, and leave out the method's own error."}, "search": ["the learned potential PET-MAD, with D3's dispersion, relaxed 32 placings of 2 pairs of endings, and has a work of separation of 1.64 J/m² for this one", "HfZrO₄ ends, before relaxing and in one cell of its face, in O, ZrO at 0.8 Å, HfO at 1.6 Å, O₂ at 2.5 Å (the cut goes through a plane of O₂, and leaves it partly filled, with O)", "NbC ends, before relaxing and in one cell of its face, in NbC, NbC at 2.2 Å", "HfZrO₄'s indices are on its ordered cell's axes, and its (001) is the (001) face of its parent baddeleyite"], "other_endings": ["in the same DFT with HfZrO₄ ending in O, HfO at 0.8 Å, ZrO at 1.5 Å, O₂ at 2.5 Å (the cut goes through a plane of O₂, and leaves it partly filled, with O), which ranks 0.04 J/m² behind: electron barrier 1.64 eV, hole barrier 3.72 eV, dipole −0.87 eV and work of separation 1.60 J/m², with a bare ionisation energy of 8.36 eV for HfZrO₄ and Nb–O nearest across (its joined cell's furthest atom, of O, moved 1.38 Å; less sure, for a rearranged joined cell)", "another pair of endings ties with the first, in this ranking or in the potential's alone, so its values could have come first"], "bonding": "shortest distance across 2.08 Å (Nb–O, the film's atom first); contacts within 1.17 times their covalent radii and 0.7 Å of both atoms' shortest: Nb–O 9.4 per nm² at 2.08–2.46 Å, C–Zr 3.8 per nm² at 2.34–2.85 Å, C–Hf 1.9 per nm² at 2.45 Å", "structure": {"cell_A": [[-5.106, 5.194, 0.0], [-5.131, -5.194, 0.0], [0.0, 0.0, 48.0]], "symbols": "O O Zr Hf O O O O Hf Zr O O O O Zr Hf O O O O Hf Zr O O O O Zr Hf O O O O Hf Zr O O O O Zr Hf O O O O Hf Zr O O O O Zr Hf O O O O Hf Zr O O O O Zr Hf O O O O Hf Zr O O O O Zr Hf O O O O Hf Zr O O O O Zr Hf O O O O Hf Zr O O Nb C Nb C Nb C Nb C Nb C Nb C Nb C Nb C Nb C Nb C Nb C Nb C Nb C Nb C Nb C Nb C Nb C Nb C Nb C Nb C Nb C Nb C Nb C Nb C Nb C Nb C Nb C Nb C Nb C Nb C", "substrate_atoms": 96, "positions_from_the_learned_potential_A": [[-7.44, -1.47, 7.36], [-5.14, -4.12, 7.7], [-8.68, -0.18, 8.25], [-6.31, -2.71, 8.53], [-4.76, 3.68, 9.01], [-2.76, 1.36, 9.42], [-7.5, -1.19, 9.93], [-5.56, -3.47, 10.46], [-3.85, 2.86, 10.84], [-1.61, 0.26, 11.22], [-5.05, 4.31, 11.58], [-3.2, 1.36, 12.18], [-7.86, -1.33, 12.49], [-0.9, 0.89, 13.17], [-9.41, -0.19, 13.45], [-7.2, -2.78, 13.88], [-5.47, -1.71, 14.15], [-3.63, 1.3, 14.86], [-8.27, -1.25, 15.07], [-6.44, -3.44, 15.78], [-4.7, 2.83, 16.05], [-2.49, 0.24, 16.48], [-5.88, -0.85, 16.76], [-4.07, 1.37, 17.47], [-8.69, -1.33, 17.69], [-1.76, 0.88, 18.4], [-5.15, -0.21, 18.67], [-2.93, 2.4, 19.1], [-6.34, -1.72, 19.38], [-4.5, 1.28, 20.08], [-4.0, 3.93, 20.3], [-2.18, 1.75, 21.0], [-5.58, -2.38, 21.28], [-3.36, 0.23, 21.71], [-6.75, -0.86, 21.98], [-4.92, 1.33, 22.68], [-4.45, 3.85, 22.95], [-2.56, 0.89, 23.57], [-6.02, -0.18, 23.91], [-3.84, 2.35, 24.27], [-7.26, -1.66, 24.64], [-5.12, -4.02, 25.29], [-4.81, 3.77, 25.59], [-2.73, 1.33, 26.06], [-6.66, -2.31, 26.48], [-3.29, -0.48, 26.76], [-8.14, -1.35, 27.46], [-5.26, -3.08, 27.64], [-2.32, -1.47, 7.36], [-5.13, 1.07, 7.7], [-3.56, -0.18, 8.25], [-6.3, 2.48, 8.53], [-4.77, -1.52, 9.01], [-7.87, 1.36, 9.42], [-2.38, -1.19, 9.93], [-5.55, 1.72, 10.46], [-3.86, -2.34, 10.84], [-6.73, 0.26, 11.22], [-5.06, -0.89, 11.58], [-8.32, 1.36, 12.18], [-2.74, -1.33, 12.49], [-6.02, 0.89, 13.17], [-4.29, -0.19, 13.45], [-7.19, 2.41, 13.88], [-5.46, 3.48, 14.15], [-8.75, 1.3, 14.86], [-3.15, -1.25, 15.07], [-6.43, 1.76, 15.78], [-4.72, -2.37, 16.05], [-7.61, 0.24, 16.48], [-5.87, 4.34, 16.76], [-4.09, -3.83, 17.47], [-3.58, -1.33, 17.69], [-6.88, 0.88, 18.4], [-5.14, 4.99, 18.67], [-2.95, -2.79, 19.1], [-6.32, 3.47, 19.38], [-4.51, -3.91, 20.08], [-4.01, -1.26, 20.3], [-7.29, 1.75, 21.0], [-5.57, 2.82, 21.28], [-8.47, 0.23, 21.71], [-1.63, -0.86, 21.98], [-4.94, -3.85, 22.7], [-4.45, -1.33, 22.93], [-7.7, 0.98, 23.67], [-0.91, -0.26, 23.99], [-3.86, -2.76, 24.27], [-2.35, -1.51, 25.02], [-5.39, 1.33, 25.17], [-4.9, -1.33, 25.59], [-7.68, 1.54, 27.15], [-5.85, 2.33, 26.94], [-9.47, 0.23, 27.12], [-1.28, -0.77, 27.43], [-4.78, 0.63, 27.53], [-3.41, -1.65, 40.45], [-5.46, -2.69, 40.64], [-5.46, -2.69, 38.35], [-3.41, -1.65, 38.41], [-3.41, -1.65, 36.17], [-5.46, -2.69, 36.17], [-5.44, -2.71, 33.94], [-3.41, -1.65, 33.95], [-3.41, -1.58, 31.72], [-5.44, -2.7, 31.75], [-5.44, -2.6, 29.64], [-3.44, -1.59, 29.39], [-2.38, 1.47, 40.45], [-4.43, 0.42, 40.64], [-4.43, 0.43, 38.35], [-2.38, 1.46, 38.41], [-2.38, 1.46, 36.17], [-4.43, 0.43, 36.17], [-4.44, 0.43, 33.94], [-2.38, 1.47, 33.97], [-2.39, 1.44, 31.75], [-4.45, 0.45, 31.76], [-4.48, 0.44, 29.62], [-2.38, 1.46, 29.46], [-5.45, 2.5, 40.45], [-7.5, 1.46, 40.64], [-7.5, 1.47, 38.35], [-5.45, 2.5, 38.41], [-5.45, 2.5, 36.17], [-7.5, 1.46, 36.17], [-7.5, 1.48, 33.91], [-5.46, 2.5, 33.94], [-5.44, 2.52, 31.68], [-7.52, 1.48, 31.69], [-7.51, 1.44, 29.61], [-5.49, 2.5, 29.4], [-9.55, 0.43, 40.45], [-1.36, -0.62, 40.64], [-1.36, -0.61, 38.35], [-9.55, 0.43, 38.41], [-9.55, 0.43, 36.17], [-1.36, -0.61, 36.17], [-1.35, -0.62, 33.92], [-9.54, 0.42, 33.94], [-9.58, 0.39, 31.68], [-1.37, -0.62, 31.73], [-1.45, -0.58, 29.59], [-9.5, 0.35, 29.46], [-6.48, -0.61, 40.45], [-8.53, -1.65, 40.64], [-8.53, -1.65, 38.35], [-6.48, -0.61, 38.41], [-6.48, -0.61, 36.17], [-8.53, -1.65, 36.17], [-8.55, -1.63, 33.93], [-6.49, -0.62, 33.99], [-6.47, -0.63, 31.8], [-8.52, -1.66, 31.73], [-8.41, -1.73, 29.6], [-6.46, -0.62, 29.55]], "relaxed_positions_A": [[-7.44, -1.47, 7.36], [-5.14, -4.12, 7.7], [-8.68, -0.18, 8.25], [-6.31, -2.71, 8.53], [-4.76, 3.68, 9.01], [-2.76, 1.36, 9.42], [-7.5, -1.19, 9.93], [-5.56, -3.47, 10.46], [-3.85, 2.86, 10.84], [-1.61, 0.26, 11.22], [-5.05, 4.31, 11.58], [-3.2, 1.36, 12.18], [-7.86, -1.33, 12.49], [-0.9, 0.89, 13.17], [-9.41, -0.19, 13.45], [-7.2, -2.78, 13.88], [-5.47, -1.71, 14.15], [-3.63, 1.3, 14.86], [-8.27, -1.25, 15.07], [-6.44, -3.44, 15.78], [-4.7, 2.83, 16.05], [-2.49, 0.24, 16.48], [-5.88, -0.85, 16.76], [-4.07, 1.37, 17.47], [-8.69, -1.33, 17.69], [-1.76, 0.88, 18.4], [-5.15, -0.21, 18.67], [-2.93, 2.4, 19.1], [-6.34, -1.72, 19.38], [-4.5, 1.28, 20.08], [-4.0, 3.93, 20.3], [-2.18, 1.75, 21.0], [-5.58, -2.38, 21.28], [-3.36, 0.23, 21.71], [-6.75, -0.86, 21.98], [-4.92, 1.34, 22.66], [-4.45, 3.85, 22.93], [-2.57, 0.9, 23.55], [-6.02, -0.18, 23.93], [-3.84, 2.35, 24.28], [-7.28, -1.65, 24.64], [-5.11, -4.03, 25.25], [-4.83, 3.75, 25.56], [-2.74, 1.35, 26.05], [-6.71, -2.29, 26.51], [-3.29, -0.49, 26.75], [-8.19, -1.32, 27.44], [-5.28, -3.07, 27.59], [-2.32, -1.47, 7.36], [-5.13, 1.07, 7.7], [-3.56, -0.18, 8.25], [-6.3, 2.48, 8.53], [-4.77, -1.52, 9.01], [-7.87, 1.36, 9.42], [-2.38, -1.19, 9.93], [-5.55, 1.72, 10.46], [-3.86, -2.34, 10.84], [-6.73, 0.26, 11.22], [-5.06, -0.89, 11.58], [-8.32, 1.36, 12.18], [-2.74, -1.33, 12.49], [-6.02, 0.89, 13.17], [-4.29, -0.19, 13.45], [-7.19, 2.41, 13.88], [-5.46, 3.48, 14.15], [-8.75, 1.3, 14.86], [-3.15, -1.25, 15.07], [-6.43, 1.76, 15.78], [-4.72, -2.37, 16.05], [-7.61, 0.24, 16.48], [-5.87, 4.34, 16.76], [-4.09, -3.83, 17.47], [-3.58, -1.33, 17.69], [-6.88, 0.88, 18.4], [-5.14, 4.99, 18.67], [-2.95, -2.79, 19.1], [-6.32, 3.47, 19.38], [-4.51, -3.91, 20.08], [-4.01, -1.26, 20.3], [-7.29, 1.75, 21.0], [-5.57, 2.82, 21.28], [-8.47, 0.23, 21.71], [-1.63, -0.86, 21.98], [-4.94, -3.84, 22.68], [-4.45, -1.33, 22.92], [-7.7, 0.98, 23.64], [-0.9, -0.27, 24.0], [-3.86, -2.76, 24.26], [-2.36, -1.51, 24.99], [-5.39, 1.32, 25.16], [-4.91, -1.34, 25.57], [-7.67, 1.55, 27.14], [-5.83, 2.32, 26.96], [-9.49, 0.27, 27.14], [-1.28, -0.76, 27.41], [-4.78, 0.61, 27.51], [-3.43, -1.63, 40.42], [-5.48, -2.67, 40.62], [-5.48, -2.67, 38.32], [-3.43, -1.63, 38.38], [-3.43, -1.63, 36.14], [-5.48, -2.67, 36.14], [-5.47, -2.67, 33.92], [-3.42, -1.63, 33.94], [-3.43, -1.59, 31.71], [-5.47, -2.68, 31.73], [-5.44, -2.57, 29.6], [-3.45, -1.58, 29.38], [-2.4, 1.49, 40.42], [-4.44, 0.44, 40.62], [-4.45, 0.45, 38.32], [-2.4, 1.48, 38.38], [-2.4, 1.48, 36.14], [-4.45, 0.45, 36.14], [-4.45, 0.45, 33.93], [-2.4, 1.48, 33.95], [-2.39, 1.48, 31.73], [-4.46, 0.45, 31.74], [-4.47, 0.43, 29.58], [-2.41, 1.47, 29.46], [-5.46, 2.52, 40.42], [-7.51, 1.48, 40.62], [-7.51, 1.49, 38.32], [-5.46, 2.52, 38.38], [-5.47, 2.52, 36.14], [-7.52, 1.48, 36.14], [-7.51, 1.48, 33.89], [-5.47, 2.52, 33.93], [-5.47, 2.51, 31.68], [-7.53, 1.48, 31.7], [-7.49, 1.45, 29.59], [-5.49, 2.51, 29.38], [-9.56, 0.45, 40.42], [-1.38, -0.6, 40.62], [-1.38, -0.59, 38.32], [-9.56, 0.45, 38.38], [-9.57, 0.45, 36.14], [-1.38, -0.59, 36.14], [-1.38, -0.59, 33.91], [-9.57, 0.44, 33.93], [-9.57, 0.43, 31.69], [-1.37, -0.6, 31.71], [-1.48, -0.52, 29.57], [-9.53, 0.39, 29.48], [-6.5, -0.59, 40.42], [-8.54, -1.63, 40.62], [-8.54, -1.63, 38.32], [-6.5, -0.59, 38.38], [-6.5, -0.59, 36.14], [-8.55, -1.63, 36.14], [-8.56, -1.64, 33.92], [-6.5, -0.59, 33.96], [-6.49, -0.6, 31.75], [-8.54, -1.63, 31.71], [-8.49, -1.75, 29.57], [-6.48, -0.62, 29.57]], "largest_force_eV_per_A": 0.046}, "notes_on_the_results": {"known_limit": "Against measurements of liquid metals on crystals with a gap, this method's works of separation did worse than predicting no change. They are those of ideal, clean faces, and can be many times the measured ones, above all on diamond, SiC and nitrides. ", "warnings": ["HfZrO₄'s bare levels, and so the dipole, are those of its partly filled plane, and may be far from a real surface's. So may the line-up, where the crystals hardly bond.", "The joined cell has rearranged, moving an atom of O in HfZrO₄ by 1.3 Å, and another search could end elsewhere."]}, "run_times": ["structure search with the learned potential PET-MAD and D3 (156 atoms): 260 s on 16 vCPUs (AMD EPYC).", "r²SCAN+rVV10 potentials and edges of a bulk crystal in our DFT code (12 atoms): 6 s on 16 vCPUs (AMD EPYC).", "HSE06 band edges of a bulk crystal in our DFT code (12 atoms): 9 s on 16 vCPUs (AMD EPYC).", "r²SCAN+rVV10 relaxation of a slab in our DFT code, 5 runs (60 to 156 atoms): 34 to 563 s each on 16 vCPUs (AMD EPYC, Intel Xeon).", "r²SCAN+rVV10 single point of a slab in our DFT code, 2 runs (156 atoms): 374 to 404 s each on 60 vCPUs (Intel Xeon).", "r²SCAN+rVV10 single point of a slab in our DFT code, 3 runs (60 to 96 atoms): 22 to 353 s each on 16 vCPUs (AMD EPYC, Intel Xeon)."]}